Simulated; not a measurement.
{"formula": "Mg4Bi3", "space_group": "I-43d", "property": "plasma frequency and Fermi velocity", "method": {"name": "r²SCAN+rVV10", "program": "The DFT code and BoltzTraP2 26.3.1", "known_error": "In our tests on 28 metals, its plasma frequencies missed the measured ones by 13% in the median and were mostly too high, most of all in the magnets Fe and FeSn, at 1.7 and 2.6 times the measured."}, "notes": ["BoltzTraP2 interpolated the bands from 165 irreducible k-points. The sums over the Fermi surface are at 300 K, without spin–orbit coupling. The plasma frequency is Drude's, unscreened. All electrons are taken to have one mean free path λ, which isn't calculated. Correlations that make electrons heavier are left out."], "caution": "The crystal's structure or ground state is in some doubt; see the notes after the results.", "values": {"plasma_frequency_eV": 3.23, "rms_fermi_velocity_1e5_m_per_s": 4.08, "resistivity_times_mean_free_path_1e-16_ohm_m2": 20.1}, "structure": {"cell": {"a": 8.95}, "sites": [["Mg", "16c", 0.0837, 0.0837, 0.0837], ["Bi", "12a", 0.375, 0, 0.25]], "relaxed_in": "r²SCAN+rVV10", "starting_structure": "a guess, made by putting other elements into another crystal's structure, and relaxing or resizing it with learned potentials"}, "ground_state": {"method": "r²SCAN+rVV10", "program": "dft", "energy_above_hull_meV_per_atom": 79, "magnetic_order": "none"}, "notes_on_the_results": {"notes": ["On their own k-mesh, these sums have 0.61 states per eV and atom at the Fermi level.", "The remaining notes are on the crystal's structure and ground state.", "Spin–orbit coupling takes the ground state's density of states at the Fermi level from 0.63 to 0.43 per eV per atom. So large a change may come from a sharp peak, and is then unreliable."]}, "run_times": {"this_property": ["r²SCAN+rVV10 single point with band energies (14 atoms, 5×5×5 k-mesh, bands at 16 k-points): 17 s on 4 vCPUs (AMD EPYC).", "r²SCAN+rVV10 single point with band energies, 6 runs (14 atoms, 5×5×5 k-mesh): from 9 s (bands at 35 k-points) to 39 s (bands at 320 k-points) on 16 vCPUs (AMD EPYC), summing to 2.5 min.", "BoltzTraP2, band interpolation and Boltzmann transport, 4 runs (14 atoms, 6 bands): from 3 s (16 irreducible k-points) to 5 s (72 irreducible k-points) on 4 vCPUs (AMD EPYC), summing to 15 s.", "Together these used 42 vCPU-minutes."]}}